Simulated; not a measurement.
{"property": "local vibrational modes of a defect", "host": "4H-SiC", "formula": "SiC", "defect": "Al on a site of Si paired with an interstitial C", "symbol": "Al_Si–C_i", "charge": "+3", "space_group_of_the_host": "P6_3mc", "series": ["Local modes of an interstitial C paired with another defect, in 4H-SiC", "Local modes of Al_Si–C_i in 4H-SiC, by charge", "Local modes of Al_Si–C_i(+3) across hosts"], "method": "Every value is calculated by DFT, and not measured, in the plane-wave PAW program VASP 6.6.1, and is in the meta-GGA r²SCAN unless it's under another method's name. The cell has 96 sites, on the lattice of r²SCAN in our DFT code, with one mean-value k-point, a cutoff of 500 eV and the PAW files Al, C_GW_new and Si. Its charge has a uniform background, and its forces no correction for that. Each run began with a rough one in PBEsol, from neutral atoms, whose mismatch in charge can set off a BRMIX warning there. The form and spin that it starts from were the lowest at this charge in HSE06, in a search of many sites, shapes and spins in our DFT code, on an earlier build, in which this charge is stable for some Fermi levels. That leaves out states whose carrier spreads into the host's bands. Such a search misses a lower form in about 4% of cases. r²SCAN relaxed that start, and moved each light atom (C#2 and Al#1) by ±0.02 Å along three axes. The other force constants began as the perfect supercell's in r²SCAN, with guessed springs for new bonds. Those that a local mode needs were then calculated, by further moves along it, until at least 95% of it lay along calculated moves. That analysis is by our own code. To compare methods, the screened hybrid HSE06 and the GGAs PBEsol and RPBE were each set to relax the defect in that cell, and to move it there along the highest of those modes, up to three (only the highest of a degenerate set), allowing for a small change in their shape. All keep that one lattice. Each method's own would change its values. There is no dispersion term, spin–orbit coupling, temperature or zero-point expansion of the lattice.", "lab_check": "For modes of heavier atoms, r²SCAN passed a check against 45 measured lines in semiconductors, with none in an oxide. It found no mode for one. Its harmonic values of the rest were 2.0% off on average and 9% at worst, and its changes between defects in one host were 8% off, with the right sign in 269 of the 270 that were over 3%. HSE06 was about 2% off, and PBEsol and RPBE 3 to 4% too low. Over both H and heavier atoms, 45 isotope shifts were 4.6% off. Most of the measured lines were read in abstracts, reviews and tables, and no mode in a gap of the host's bands was among them.", "known_error": "In 95 defects in oxides, nitrides and other crystals with wide gaps, a cell of about twice this size changed local modes by 0.5% on average and 2.6% at most, but for one that relaxed otherwise. A 2×2×2 k-mesh changed those of about 120 defects by 0.2% on average and 3% at most. Harder PAW files at 950 eV changed 115 defects' modes by 0.5% on average and 7% at most. Moving every atom changed three defects' by at most 0.2%. A mode near a band's edge can count as local in one cell and not in another, and one can be missed if it's weakly localised, above all in a gap, or if it lies mostly on a displaced neighbour. Under 1,000 cm⁻¹ HSE06's values, which come from its forces, are now and then rough. ", "definitions": "A local mode here lies outside the perfect crystal's phonon bands (over 1% above their top, or in a gap and 2.5% clear of them), and has at least 30% of its kinetic energy on the light atoms and their neighbours. The defect's other atoms may have modes of their own, which are given apart, and only where they were calculated and lie over 2% above the bands. The point group is that of the atoms within about 3 Å of the defect, to 0.05 Å. Modes that it makes degenerate are given as one, at their mean, since the cell's shape and its k-points can split them, and can lower the point group too. Wavenumbers are harmonic unless they're called anharmonic, and are for each element's commonest isotope. Whether a mode shows in infrared absorption or Raman scattering isn't calculated. A light atom's force constants and own wavenumbers are with every other atom held, along its three principal axes, and aren't lines of a spectrum. Its quartiles are those of the wavenumbers among which its kinetic energy along that axis is shared once all atoms move. Inside the host's bands these are rough, since they rest mostly on the perfect crystal's force constants, and are no sharp lines. A small v is a vacancy.", "notes": ["In the search this charge was stable over less than 0.15 eV of Fermi levels in HSE06 and not stable in r²SCAN, so it may not occur in equilibrium.", "It may have further local modes, whose calculation didn't settle."], "structure_in_r²SCAN": {"shape": "One Al lies 0.97 Å from a 4-fold site of Si, with 5 C at 1.87 to 2.12 Å and 2 Si at 2.48 Å. One C lies between the sites, with 2 C at 1.32 to 1.35 Å and 1 Al at 2.02 Å. Those two atoms are 2.02 Å apart.", "point_group": "Cs", "atoms_Å": {"Al#1": "0.000 0.000 0.000", "C#2": "-0.960 0.546 1.695", "C#3": "-0.353 0.197 2.813", "C#4": "-1.718 0.989 0.672", "C#5": "-0.228 -1.844 0.207", "C#6": "1.485 1.119 0.203", "C#7": "-0.191 0.106 -2.111", "Si#8": "-0.234 -1.827 -1.655", "Si#9": "1.464 1.116 -1.658"}, "largest_force_left_eV/Å": 0.007}, "electrons_in_r²SCAN": {"net_spin_μB": 0, "least_gap_within_one_spin_at_the_k_point_eV": 1.36, "energies_of_other_net_spins_above_it_unrelaxed_eV": {"2 μB": 1.39}}, "top_of_the_host's_phonon_bands_in_r²SCAN": "956 cm⁻¹, from the force constants of a perfect cell of 160 sites. Those lack the long-range field of the longest longitudinal optical waves, which may lie higher, or in a gap. Without that field a gap among the optical bands can also close, and a mode in it then isn't listed.", "local_modes": [{"r²SCAN_wavenumber_cm⁻¹": 1688, "degeneracy": 1, "lies": "77% above the host's phonon bands", "motion": "C#2 moves to and fro between C#3 and C#4, lengthening one distance as it shortens the other: an asymmetric stretch.", "shares_of_its_kinetic_energy": {"C#2": 0.65, "C#3": 0.24, "C#4": 0.1}, "moves_for_a_longest_of_1": {"C#2": "-0.51 0.30 -0.81", "C#3": "0.32 -0.18 0.48", "C#4": "0.23 -0.13 0.29"}, "changes_of_bonds_with_those_moves": {"C#2–C#3": 1.6, "C#2–C#4": -1.39, "Al#1–C#2": -0.36, "Al#1–C#4": -0.18}, "direction_of_C#2's_move": "36° from the c axis", "isotopes_in_r²SCAN": [{"change": "¹³C in place of ¹²C at C#2", "wavenumber_cm⁻¹": 1645, "shift_cm⁻¹": -42.6}, {"change": "¹³C in place of ¹²C at C#3", "wavenumber_cm⁻¹": 1673, "shift_cm⁻¹": -15.2}], "by_method_cm⁻¹": {"r²SCAN": 1688, "HSE06": 1740, "PBEsol": 1659, "RPBE": 1640}, "methods'_range_as_%_of_their_mean": 6.0}, {"r²SCAN_wavenumber_cm⁻¹": 1093, "degeneracy": 1, "lies": "14% above the host's phonon bands", "motion": "It's mostly a motion of other atoms, with under a tenth of its kinetic energy on C#2 and Al#1.", "shares_of_its_kinetic_energy": {"C#4": 0.52, "C#3": 0.44}, "moves_for_a_longest_of_1": {"C#2": "0.09 -0.06 0.12", "C#3": "0.46 -0.26 0.75", "C#4": "-0.57 0.34 -0.75"}, "changes_of_bonds_with_those_moves": {"C#2–C#3": 0.77, "C#2–C#4": 1.16, "Al#1–C#4": 0.42}, "by_method_cm⁻¹": {"r²SCAN": 1093, "HSE06": 1144, "PBEsol": 1059, "RPBE": 1049}, "methods'_range_as_%_of_their_mean": 8.8}, {"r²SCAN_wavenumber_cm⁻¹": 978, "degeneracy": 1, "lies": "2% above the host's phonon bands, but so near them that the longest longitudinal optical waves, which the cell lacks, may reach it", "shares_of_its_kinetic_energy": {"C#5": 0.3, "C#6": 0.3, "Al#1": 0.13}, "moves_for_a_longest_of_1": {"Al#1": "0.22 0.38 0.00", "C#2": "0.03 0.06 0.00", "C#3": "-0.04 -0.07 0.00", "C#4": "-0.03 -0.05 0.00", "C#5": "-0.25 -0.86 0.45", "C#6": "-0.60 -0.66 -0.46", "Si#8": "0.01 0.00 -0.12", "Si#9": "-0.01 0.00 0.12"}, "changes_of_bonds_with_those_moves": {"Al#1–C#5": 1.33, "Al#1–C#6": -1.32, "Al#1–Si#8": 0.38, "Al#1–Si#9": -0.38}, "by_method_cm⁻¹": {"r²SCAN": 978, "HSE06": 983, "PBEsol": 966, "RPBE": 972}, "methods'_range_as_%_of_their_mean": 1.7}, {"r²SCAN_wavenumber_cm⁻¹": 711, "degeneracy": 1, "lies": "in the gap between the host's phonon bands, from 627 to 740 cm⁻¹", "motion": "It's mostly a motion of other atoms, with under a tenth of its kinetic energy on C#2 and Al#1.", "shares_of_its_kinetic_energy": {"C#5": 0.26, "C#6": 0.25, "Si#8": 0.07, "Si#9": 0.07}, "moves_for_a_longest_of_1": {"Al#1": "-0.09 0.05 -0.04", "C#2": "0.06 -0.05 -0.06", "C#3": "-0.09 0.09 0.02", "C#4": "-0.12 0.09 0.13", "C#5": "0.11 -0.61 -0.79", "C#6": "0.57 0.21 -0.77", "C#7": "-0.09 0.04 -0.26", "Si#8": "0.02 0.08 0.33", "Si#9": "-0.05 -0.05 0.32"}, "changes_of_bonds_with_those_moves": {"Al#1–C#2": -0.12, "Al#1–C#5": 0.54, "Al#1–C#6": 0.55, "Al#1–C#4": 0.1, "Al#1–C#7": 0.21, "Al#1–Si#8": -0.28, "Al#1–Si#9": -0.26}}, {"r²SCAN_wavenumber_cm⁻¹": 670, "degeneracy": 1, "lies": "in the gap between the host's phonon bands, from 627 to 740 cm⁻¹", "shares_of_its_kinetic_energy": {"C#7": 0.41, "C#2": 0.2, "C#4": 0.11, "Al#1": 0.06, "C#5": 0.03, "C#6": 0.03}, "moves_for_a_longest_of_1": {"Al#1": "-0.01 -0.01 0.25", "C#2": "0.44 -0.31 -0.43", "C#3": "-0.14 0.13 0.07", "C#4": "-0.31 0.31 0.27", "C#5": "-0.05 0.22 0.13", "C#6": "-0.21 -0.08 0.12", "C#7": "0.08 0.00 -1.00", "Si#8": "-0.01 -0.09 0.05", "Si#9": "0.07 0.04 0.04"}, "changes_of_bonds_with_those_moves": {"Al#1–C#2": -0.87, "Al#1–C#5": -0.24, "Al#1–C#6": -0.22, "Al#1–C#4": 0.4, "Al#1–C#7": 1.24, "Al#1–Si#8": 0.2, "Al#1–Si#9": 0.21}, "isotopes_in_r²SCAN": [{"change": "¹³C in place of ¹²C at C#2", "wavenumber_cm⁻¹": 667, "shift_cm⁻¹": -2.9}, {"change": "¹³C in place of ¹²C at C#7", "wavenumber_cm⁻¹": 663, "shift_cm⁻¹": -6.7}]}, {"r²SCAN_wavenumber_cm⁻¹": 657, "degeneracy": 1, "lies": "in the gap between the host's phonon bands, from 627 to 740 cm⁻¹", "motion": "It's mostly a motion of other atoms, with under a tenth of its kinetic energy on C#2 and Al#1.", "shares_of_its_kinetic_energy": {"C#7": 0.6, "Si#9": 0.06, "Si#8": 0.04}, "moves_for_a_longest_of_1": {"Al#1": "-0.07 -0.08 0.03", "C#2": "0.03 -0.10 -0.07", "C#4": "0.04 0.06 0.00", "C#5": "0.02 0.00 0.11", "C#6": "-0.01 0.02 -0.11", "C#7": "-0.52 -0.85 0.06", "Si#8": "0.08 0.16 0.02", "Si#9": "0.12 0.16 -0.04"}, "changes_of_bonds_with_those_moves": {"Al#1–C#2": -0.14, "Al#1–Si#8": -0.18, "Al#1–Si#9": 0.27}, "isotopes_in_r²SCAN": [{"change": "¹³C in place of ¹²C at C#7", "no_value": "It then mixes with other modes, or no longer counts as local."}]}, {"r²SCAN_wavenumber_cm⁻¹": 653, "degeneracy": 1, "lies": "in the gap between the host's phonon bands, from 627 to 740 cm⁻¹", "motion": "It's shared by Al#1 and C#2.", "shares_of_its_kinetic_energy": {"C#2": 0.39, "C#7": 0.23, "Al#1": 0.18, "C#3": 0.03}, "moves_for_a_longest_of_1": {"Al#1": "0.27 -0.17 -0.32", "C#2": "-0.68 0.37 0.64", "C#3": "0.21 -0.10 -0.11", "C#4": "-0.05 0.01 0.11", "C#5": "0.00 0.17 0.12", "C#6": "-0.15 -0.07 0.09", "C#7": "-0.10 -0.12 -0.77", "Si#8": "0.04 0.11 0.07", "Si#9": "-0.04 -0.05 0.07"}, "changes_of_bonds_with_those_moves": {"C#2–C#3": -0.1, "Al#1–C#2": 1.4, "Al#1–C#5": -0.25, "Al#1–C#6": -0.23, "Al#1–C#4": 0.48, "Al#1–C#7": 0.48, "Al#1–Si#8": -0.44, "Al#1–Si#9": -0.39}, "direction_of_C#2's_move": "50° from the c axis", "isotopes_in_r²SCAN": [{"change": "¹³C in place of ¹²C at C#2", "no_value": "It then mixes with other modes, or no longer counts as local."}, {"change": "¹³C in place of ¹²C at C#7", "wavenumber_cm⁻¹": 644, "shift_cm⁻¹": -8.8}]}], "light_atoms_in_r²SCAN": [{"atom": "C#2", "neighbours_Å": {"C#3": 1.319, "C#4": 1.348, "Al#1": 2.023}, "principal_axes": [{"axis": "-0.51 0.29 -0.81", "force_constant_eV/Å²": 84.0, "own_wavenumber_cm⁻¹": 1380, "quartiles_cm⁻¹": [380, 1690, 1690]}, {"axis": "0.71 -0.39 -0.59", "force_constant_eV/Å²": 14.7, "own_wavenumber_cm⁻¹": 577, "quartiles_cm⁻¹": [450, 650, 650]}, {"axis": "0.49 0.87 0.01", "force_constant_eV/Å²": 10.0, "own_wavenumber_cm⁻¹": 476, "quartiles_cm⁻¹": [410, 470, 490]}]}, {"atom": "Al#1", "neighbours_Å": {"C#5": 1.87, "C#6": 1.871, "C#2": 2.023, "C#4": 2.093, "C#7": 2.122, "Si#8": 2.476, "Si#9": 2.477}, "principal_axes": [{"axis": "0.50 0.87 0.00", "force_constant_eV/Å²": 33.2, "own_wavenumber_cm⁻¹": 578, "quartiles_cm⁻¹": [280, 470, 720]}, {"axis": "0.63 -0.37 -0.69", "force_constant_eV/Å²": 20.6, "own_wavenumber_cm⁻¹": 456, "quartiles_cm⁻¹": [220, 390, 610]}, {"axis": "0.60 -0.34 0.73", "force_constant_eV/Å²": 10.7, "own_wavenumber_cm⁻¹": 328, "quartiles_cm⁻¹": [220, 220, 280]}]}], "bonds_by_method_Å": {"mean from C#2 to C#3 and C#4": {"r²SCAN": 1.333, "HSE06": 1.324, "PBEsol": 1.344, "RPBE": 1.348}, "mean from Al#1 to C#5 and C#6": {"r²SCAN": 1.87, "HSE06": 1.869, "PBEsol": 1.87, "RPBE": 1.87}}, "host_crystal": {"primitive_cell_Å": ["3.0779 0.0000 0.0000", "-1.5390 2.6655 0.0000", "0.0000 0.0000 10.0772"], "supercell_matrices": {"96 sites": [[4, 2, 0], [-2, 2, 0], [1, 2, 1]]}}, "run_times": ["r²SCAN relaxation, force constants and local modes, in VASP, in the small cell (97 atoms): 4,438 s on 16 vCPUs (AMD EPYC).", "HSE06 relaxation and displacements, in VASP, in the small cell (97 atoms): 2,045 s on 32 vCPUs (AMD EPYC).", "PBEsol relaxation and displacements, in VASP, in the small cell (97 atoms): 318 s on 16 vCPUs (Intel Xeon).", "RPBE relaxation and displacements, in VASP, in the small cell (97 atoms): 460 s on 16 vCPUs (AMD EPYC).", "r²SCAN single point at another spin, in VASP, in the small cell (97 atoms): 150 s on 16 vCPUs (AMD EPYC)."]}